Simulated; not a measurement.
{"subject": "Segregation of Sb to the Σ9 (221)[1-10] symmetric tilt boundary of Cu (fcc)", "series": ["Guests at the Σ9 (221)[1-10] symmetric tilt boundary of Cu (fcc), in which the guest changes", "Sb at the grain boundaries of Cu (fcc), in which the boundary changes", "Sb at the Σ9 (221)[1-10] symmetric tilt boundary of fcc metals, in which the host changes"], "method": "Plane-wave PAW r²SCAN, at a cutoff of 450 eV, with no spin–orbit coupling, zero-point energy or entropy. The periodic cell has 160 sites and one guest for every 0.77 nm² of the boundary, 9.1 Å from its images. Its size is fixed, and its second boundary, whose atoms are held, is 12.2 Å away. The learned potential PET-MAD proposed forms at the boundary from 21 starts. r²SCAN relaxed 6 of those forms, mostly the likeliest to be lowest. The perfect crystal, in a cell of 108 sites, was searched likewise. The starts had the guest both on sites and in holes, and an atom that it replaces goes to the perfect crystal. A guest beside a vacancy wasn't tried, and a large one may lie lower there. Relaxations ran to 0.015 eV/Å, looser than the program's default, on 5 k-points with a Gaussian smearing of 0.25 eV. Each energy is a single point on 31 k-points, at a smearing of 0.15 eV, with a search for lower electronic states, extrapolated to no smearing. In those the program solves a few k-points and interpolates to the rest, which isn't its default, and the search's trials take a coarser mesh. The other cells' meshes are about as dense. The other methods are such single points on r²SCAN's lowest structures, scaled to their own volume of Cu: PBEsol (360 eV, lengths × 0.9964) and RPBE (360 eV, lengths × 1.0269). Neighbours are an element's atoms up to 1.25 times as far as its nearest. A segregation energy is a form's energy less that of the guest's lowest form in the perfect crystal, so a negative one means that the boundary binds it. Whether the guest would dissolve or precipitate isn't tested.", "known_errors": "In our tests on 14 cases in metals, twice the area moved the lowest segregation energy by 0.04 eV on average (6% of the mean size, and at most 0.20 eV), and the change in the work of separation by 0.05 eV on average (5% of the mean size, and at most 0.39 eV). Harder searches on other potentials found a form over 0.05 eV lower, in the bulk or at the boundary, in none of 40 random cases, and on the faces in 1 of 40.", "lab_check": "This sort missed its lab check, of segregation energies in metals. Differences between guests' enthalpies in one metal were off by 0.43 eV, or 139% of their measured size. The median of three of our higher-energy boundaries stood for a polycrystal. Ours is the lowest site's energy at 0 K, while a measurement is made hot, and averages over many sites.", "clean_boundary": {"method": "r²SCAN", "crystal": "fcc", "sigma": 9, "disorientation_deg": 38.94, "energy_J_m2": 0.876, "excess_volume_A": 0.25, "work_of_separation_J_m2": 2.66, "roomiest_hole_radius_A": 1.96, "roomiest_hole_radius_in_the_bulk_A": 1.79, "repeat_in_coincidence_cells": 1, "found_by": "A search of 1,177 trials on interatomic potentials, ranked by the learned PET-MAD, varied the grains' slide, the boundary's number of atoms and its repeat, at the crystal's composition. r²SCAN relaxed the lowest candidates, and this is the lowest of those that ended soundly, or the simplest that ties with it."}, "in_the_perfect_crystal": [{"form": "in place of Cu", "r²SCAN": {"site_without_the_guest": {"neighbours": "12 Cu at a mean 2.53 Å", "Voronoi_volume_A3": 11.4}, "guest_to_neighbours_A": {"Cu": [2.62, 2.62, 2.62, 2.62, 2.62, 2.62, 2.62, 2.62, 2.62, 2.62, 2.62, 2.62]}, "guest_Voronoi_volume_A3": 12.7, "largest_move_of_the_host_A": 0.09, "guest_Bader_charge_e": 0.09}}], "at_the_boundary": [{"form": "in place of Cu, 1.6 Å from the plane", "such_places_per_nm2": 10.43, "r²SCAN": {"site_without_the_guest": {"neighbours": "12 Cu at a mean 2.58 Å", "Voronoi_volume_A3": 12.1}, "guest_to_neighbours_A": {"Cu": [2.56, 2.57, 2.57, 2.57, 2.61, 2.61, 2.71, 2.71, 2.73, 2.73, 2.74, 2.97]}, "guest_Voronoi_volume_A3": 13.7, "largest_move_of_the_host_A": 0.17, "guest_Bader_charge_e": 0.07, "segregation_energy_eV": -0.39}}, {"form": "in place of Cu, 0.5 Å from the plane", "such_places_per_nm2": 10.43, "r²SCAN": {"site_without_the_guest": {"neighbours": "10 Cu at a mean 2.47 Å", "Voronoi_volume_A3": 11.7}, "guest_to_neighbours_A": {"Cu": [2.49, 2.58, 2.58, 2.59, 2.59, 2.59, 2.6, 2.62, 2.62, 2.62]}, "guest_Voronoi_volume_A3": 13.6, "largest_move_of_the_host_A": 0.19, "guest_Bader_charge_e": 0.06, "segregation_energy_eV": -0.35}}, {"form": "in place of Cu, 1.1 Å from the plane (the roomiest site)", "such_places_per_nm2": 10.43, "r²SCAN": {"site_without_the_guest": {"neighbours": "10 Cu at a mean 2.50 Å", "Voronoi_volume_A3": 12.4}, "guest_to_neighbours_A": {"Cu": [2.45, 2.56, 2.56, 2.63, 2.63, 2.7, 2.71, 2.71, 2.72, 2.75, 2.89]}, "guest_Voronoi_volume_A3": 14.1, "largest_move_of_the_host_A": 0.2, "guest_Bader_charge_e": 0.13, "segregation_energy_eV": -0.33}}, {"form": "in place of Cu, 2.2 Å from the plane", "such_places_per_nm2": 10.43, "r²SCAN": {"site_without_the_guest": {"neighbours": "11 Cu at a mean 2.52 Å", "Voronoi_volume_A3": 12.0}, "guest_to_neighbours_A": {"Cu": [2.55, 2.55, 2.56, 2.57, 2.6, 2.6, 2.65, 2.65, 2.67, 2.67, 2.71]}, "guest_Voronoi_volume_A3": 13.5, "largest_move_of_the_host_A": 0.18, "guest_Bader_charge_e": 0.08, "segregation_energy_eV": -0.25}}, {"form": "in place of Cu, 3.4 Å from the plane", "such_places_per_nm2": 10.43, "r²SCAN": {"site_without_the_guest": {"neighbours": "12 Cu at a mean 2.54 Å", "Voronoi_volume_A3": 11.5}, "guest_to_neighbours_A": {"Cu": [2.61, 2.61, 2.61, 2.61, 2.61, 2.61, 2.66, 2.66, 2.67, 2.68, 2.69, 2.69]}, "guest_Voronoi_volume_A3": 13.0, "largest_move_of_the_host_A": 0.26, "guest_Bader_charge_e": 0.09, "segregation_energy_eV": 0.01}}, {"form": "in place of Cu, 2.9 Å from the plane (the tightest site)", "such_places_per_nm2": 10.43, "r²SCAN": {"site_without_the_guest": {"neighbours": "12 Cu at a mean 2.52 Å", "Voronoi_volume_A3": 11.3}, "guest_to_neighbours_A": {"Cu": [2.53, 2.6, 2.6, 2.61, 2.61, 2.62, 2.63, 2.63, 2.65, 2.65, 2.67, 2.67]}, "guest_Voronoi_volume_A3": 12.8, "largest_move_of_the_host_A": 0.24, "guest_Bader_charge_e": 0.1, "segregation_energy_eV": 0.15}}], "lowest_form": {"segregation_energy_eV": {"r²SCAN": -0.39, "PBEsol": -0.38, "RPBE": -0.29}, "agreement": "The methods agree on the sign. In r²SCAN, PBEsol and RPBE the boundary binds the guest. They span 0.10 eV, or 26% of the largest."}, "cohesion": {"method": "The cell is parted at the weakest cut that was found for the clean boundary (others may be as weak) by 13 Å of vacuum, with a dipole correction, and relaxed. The change in the work of separation is the guest's energy on the faces less that in its lowest form at the boundary (Rice and Wang's measure), so a positive one strengthens it and a negative one embrittles it. This is ideal brittle parting, with no plasticity, and it matters only as far as the guest gathers there. r²SCAN relaxed 4 of the potential's forms on the faces.", "lab_check": "This sort passed its lab check, of the sign of a guest's effect on cohesion in metals. Most of those measurements are loose, and the size of the change is unchecked.", "with_the_guest_in_its_lowest_form_on_or_just_under_either_face": {"form": "in place of Cu, 0.5 Å beyond the outermost plane of a face", "r²SCAN": {"site_without_the_guest": {"neighbours": "7 Cu at a mean 2.48 Å"}, "guest_off_that_site_A": 0.48, "guest_to_neighbours_A": {"Cu": [2.62, 2.62, 2.69, 2.69, 2.73, 2.73, 2.85]}, "largest_move_of_the_host_A": 0.07, "guest_Bader_charge_e": -0.07, "change_in_work_function_eV": 0.05, "segregation_energy_eV": -2.23}, "change_in_work_of_separation_eV_per_guest": {"r²SCAN": -1.85, "PBEsol": -1.68, "RPBE": -1.46}, "at_this_coverage": {"r²SCAN": {"J_m2": -0.39, "percent_of_the_clean_work": -14.5}}, "agreement": "The methods agree on the sign. In r²SCAN, PBEsol and RPBE it lowers the work of separation of the boundary. They span 0.39 eV, or 21% of the largest."}, "with_the_guest_left_where_that_cut_finds_it": {"form": "in place of Cu, 0.3 Å beneath the outermost plane of a face", "r²SCAN": {"site_without_the_guest": {"neighbours": "9 Cu at a mean 2.51 Å"}, "guest_off_that_site_A": 0.81, "guest_to_neighbours_A": {"Cu": [2.63, 2.63, 2.67, 2.67, 2.67, 2.67, 3.16, 3.16, 3.19, 3.24]}, "largest_move_of_the_host_A": 0.06, "guest_Bader_charge_e": -0.03, "change_in_work_function_eV": -0.07, "segregation_energy_eV": -1.71}, "change_in_work_of_separation_eV_per_guest": {"r²SCAN": -1.32, "PBEsol": -1.21, "RPBE": -1.03}, "at_this_coverage": {"r²SCAN": {"J_m2": -0.28, "percent_of_the_clean_work": -10.4}}, "agreement": "The methods agree on the sign. In r²SCAN, PBEsol and RPBE it lowers the work of this parting, which isn't the easiest. They span 0.29 eV, or 22% of the largest."}}, "structure": {"about": "The lowest form at the boundary, relaxed in r²SCAN, in Å, from the guest outwards. The boundary is normal to z.", "cell": [[5.057, 7.585, 0.0], [-5.057, 7.585, 0.0], [0.0, 0.0, 24.346]], "atoms": "Sb 0.00 0.00 0.00; Cu 1.33 0.61 2.11; Cu -1.34 0.61 2.11; Cu -1.31 -2.04 -0.86; Cu 1.31 -2.04 -0.86; Cu -2.61 0.10 -0.09; Cu 2.61 0.10 -0.09; Cu -1.30 2.34 0.43; Cu 1.31 2.34 0.43; Cu -0.01 -0.73 -2.63; Cu 1.28 1.39 -1.97; Cu -1.29 1.39 -1.97; Cu 0.00 -1.48 2.57; Cu 0.00 -3.22 0.91; Cu 2.54 -0.71 -2.57; Cu -2.55 -0.71 -2.57; Cu 0.00 3.51 -1.41; Cu 2.54 -1.49 2.54; Cu -2.55 -1.49 2.54; Cu -0.01 1.88 3.74; Cu -2.52 -3.22 0.91; Cu 2.53 -3.22 0.91; Cu 0.00 -4.09 -1.44; Cu 3.81 0.59 2.03; Cu -3.82 0.59 2.03; Cu 0.00 4.36 0.91; Cu 1.26 -2.82 -3.22; Cu -1.28 -2.82 -3.22; Cu 3.79 1.38 -1.95; Cu -3.80 1.38 -1.95; Cu 2.52 3.50 -1.43; Cu -2.53 3.50 -1.43; Cu 1.26 -0.25 4.37; Cu -1.28 -0.25 4.37; Cu 1.26 0.55 -4.35; Cu -1.28 0.55 -4.35; Cu -0.01 2.66 -3.76; Cu 2.54 1.89 3.73; Cu -1.26 -3.65 3.02; Cu 1.26 -3.65 3.03; Cu -2.55 1.89 3.73; Cu 1.26 3.91 3.01; Cu -1.27 3.90 3.01; Cu -0.01 -1.54 -4.99; Cu 2.52 2.65 -3.76; Cu -2.54 2.65 -3.76; Cu -0.01 -2.38 4.88; Cu -1.25 -5.28 0.40; Cu 1.26 -5.28 0.40; Cu 3.79 -0.24 4.34; Cu -3.81 -0.24 4.34; Cu 2.52 -1.54 -4.97; Cu 3.78 0.55 -4.34; Cu -2.54 -1.54 -4.97; Cu -3.81 0.55 -4.34; Cu -1.25 5.62 -0.79; Cu 1.25 5.63 -0.79; Cu 1.25 4.78 -3.18; Cu -1.27 4.78 -3.18; Cu 2.52 -2.39 4.86; Cu -2.54 -2.39 4.86; Cu -0.01 1.02 6.11; Cu -0.01 -4.94 -3.77; Cu -0.02 1.82 -6.12; Cu 1.26 3.12 5.48; Cu -1.28 3.12 5.48; Cu 0.00 6.10 2.52; Cu 2.52 1.02 6.11; Cu -2.54 1.02 6.11; Cu 1.25 -3.65 -5.56; Cu -1.28 -3.65 -5.56; Cu -0.01 -5.69 3.71; Cu 2.51 1.81 -6.12; Cu 1.24 -0.27 -6.75; Cu -2.55 1.81 -6.12; Cu -1.28 -0.27 -6.75; Cu 1.25 -1.11 6.67; Cu -1.28 -1.11 6.67; Cu 1.25 3.94 -5.54; Cu -1.28 3.94 -5.54; Cu -0.01 5.20 4.84; Cu 1.25 -4.46 5.48; Cu -1.27 -4.46 5.48; Cu -0.01 6.88 -2.55; Cu 0.00 -7.48 -0.09; Cu -0.02 -2.36 -7.35; Cu 3.77 -0.27 -6.75; Cu 3.78 -1.11 6.66; Cu -3.81 -1.11 6.66; Cu -3.81 -0.27 -6.74; Cu -0.01 6.05 -4.96; Cu -0.01 -3.21 7.26; Cu 2.51 -2.36 -7.35; Cu -2.55 -2.36 -7.35; Cu 1.25 2.28 7.88; Cu -1.28 2.28 7.88; Cu 2.51 -3.21 7.25; Cu -2.54 -3.21 7.25; Cu -0.02 -5.77 -6.12; Cu -0.02 0.17 8.46; Cu -0.02 4.37 7.25; Cu 1.24 3.09 -7.87; Cu -1.29 3.09 -7.87; Cu -0.03 0.98 -8.52; Cu 2.51 0.17 8.45; Cu -2.55 0.17 8.45; Cu 2.50 0.97 -8.52; Cu -2.56 0.97 -8.52; Cu -0.01 -6.56 6.10; Cu -0.02 5.22 -7.34; Cu 1.24 -4.50 -7.87; Cu -1.29 -4.50 -7.87; Cu 1.23 -1.07 -9.16; Cu -1.29 -1.07 -9.16; Cu 1.25 -1.96 9.03; Cu -1.28 -1.96 9.03; Cu 1.25 -5.30 7.88; Cu -1.28 -5.30 7.88; Cu 3.76 -1.07 -9.16; Cu -3.82 -1.07 -9.16; Cu -0.03 -3.25 -9.67; Cu -0.02 3.54 9.65; Cu 1.24 1.44 10.25; Cu -1.29 1.44 10.25; Cu -0.02 -4.05 9.65; Cu 1.23 2.29 -10.18; Cu 2.50 -3.25 -9.67; Cu -1.29 2.29 -10.18; Cu -2.56 -3.25 -9.67; Cu 2.51 3.54 9.65; Cu -2.55 3.54 9.65; Cu -0.03 4.34 -9.67; Cu 1.24 5.63 9.02; Cu -1.28 5.63 9.02; Cu -0.03 -6.61 -8.52; Cu -0.02 -0.69 10.78; Cu 3.77 1.44 10.25; Cu -3.82 1.44 10.25; Cu 2.51 -0.69 10.77; Cu -2.55 -0.69 10.77; Cu -0.02 -7.42 8.45; Cu -0.03 -1.50 -11.27; Cu 1.23 -5.29 -10.18; Cu -1.29 -5.29 -10.18; Cu 2.50 -1.50 -11.27; Cu -2.56 -1.50 -11.27; Cu 1.24 -2.81 11.42; Cu -1.29 -2.81 11.42; Cu 1.23 0.55 -11.77; Cu -1.29 0.55 -11.77; Cu 3.76 0.55 -11.77; Cu -0.03 2.72 12.07; Cu -3.82 0.55 -11.77; Cu 1.24 4.77 11.42; Cu -1.29 4.77 11.42; Cu 2.50 2.72 12.07; Cu -2.56 2.72 12.07; Cu -0.02 6.89 10.77; Cu -0.03 6.08 -11.27; Cu -0.03 -4.87 12.07"}, "run_times": ["relaxations with the learned potential PET-MAD, which propose the guest's sites, 3 runs (108 to 160 atoms): 95 to 207 s each on 16 vCPUs (AMD EPYC, Intel Xeon).", "r²SCAN relaxation, 5 runs (108 to 160 atoms): 90 to 423 s each on 8 vCPUs (AMD EPYC).", "r²SCAN single point, with a search for lower electronic states, in the DFT code, 9 runs (108 to 160 atoms): 354 to 1,487 s each on 16 vCPUs (AMD EPYC, Intel Xeon).", "r²SCAN single point, with a search for lower electronic states, in the DFT code, 3 runs (108 to 160 atoms): 40 to 70 s each on one H200.", "PBEsol stresses of the perfect crystal, for its lattice, in the DFT code (1 atoms): 4 s on 16 vCPUs (AMD EPYC).", "PBEsol single point, with a search for lower electronic states, in the DFT code, 2 runs (108 atoms): 319 to 322 s each on 8 vCPUs (AMD EPYC).", "RPBE stresses of the perfect crystal, for its lattice, in the DFT code (1 atoms): 5 s on 16 vCPUs (AMD EPYC).", "RPBE single point, with a search for lower electronic states, in the DFT code, 2 runs (108 atoms): 349 to 466 s each on 8 vCPUs (AMD EPYC).", "r²SCAN relaxation, 12 runs (160 to 161 atoms): 99 to 272 s each on 16 vCPUs (AMD EPYC).", "PBEsol single point, with a search for lower electronic states, in the DFT code (160 atoms): 447 s on 16 vCPUs (AMD EPYC).", "PBEsol single point, with a search for lower electronic states, in the DFT code, 4 runs (160 atoms): 25 to 33 s each on one H200.", "RPBE single point, with a search for lower electronic states, in the DFT code (160 atoms): 426 s on 16 vCPUs (AMD EPYC).", "RPBE single point, with a search for lower electronic states, in the DFT code, 4 runs (160 atoms): 28 to 38 s each on one H200.", "r²SCAN relaxation (160 atoms): 14 s on one H200."]}